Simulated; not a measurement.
{"formula": "Ni5SbP", "space_group": "P4/mmm", "property": "Bader charges", "method": {"name": "r²SCAN, with Bader's analysis of the density", "program": "our DFT code", "known_error": "In our tests on over 100 crystals, our DFT code's and VASP's mean charges of an element differed by 0.01 e in the median, and by about 0.3 e at most, in perchlorates, where our DFT code's match a calculation with all the electrons."}, "notes": ["Sites are numbered by element in the order of the structure's list, and are given only where an element's atoms differ by 0.05 e or more.", "A Bader charge is not an oxidation state: in a salt it's usually smaller, and in an alloy it also counts how the atoms share the space.", "Our own script averages the atoms' charges, and gives any maximum of the density on a bond between two like atoms of a non-metal or metalloid to those atoms.", "Electrons between the atoms, as in an electride, count as an atom's unless the density has a maximum there.", "The values leave out spin–orbit coupling."], "caution": "The crystal's structure or ground state is in some doubt; see the notes after the results.", "values": {"mean_charges_e": {"Ni": 0.03, "Sb": 0.24, "P": -0.37}, "charges_of_unlike_sites_e": {"Ni1": -0.09, "Ni2": 0.06}, "mean_basin_volumes_Å3": {"Ni": 11.1, "Sb": 16.7, "P": 12.8}}, "structure": {"cell": {"a": 3.68, "c": 6.286}, "sites": [["Ni", "1a", 0, 0, 0], ["Ni", "4i", 0, 0.5, 0.2975], ["Sb", "1c", 0.5, 0.5, 0], ["P", "1b", 0, 0, 0.5]], "relaxed_in": "r²SCAN", "starting_structure": "a guess, made by putting other elements into another crystal's structure, and relaxing or resizing it with learned potentials"}, "ground_state": {"method": "r²SCAN", "program": "our DFT code", "energy_above_hull_meV_per_atom": 5, "magnetic_order": "ferromagnetic", "kind_of_order_is_decided_in_this_method": false}, "notes_on_the_results": {"notes": ["The remaining notes are on the crystal's structure and ground state.", "The magnetic order is undecided, since the lowest states are too close to rank with confidence. DFT often gives a metal weak moments that the real one lacks, so this one's may not be real."]}, "run_times": {"this_property": ["Our DFT code, r²SCAN single point with Bader charges (7 atoms, 980 k-points, spin-polarised): 1.7 min on 4 vCPUs (AMD EPYC)."]}}